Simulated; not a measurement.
{"material": "Pnma Ni₃B(011) on R3m GeTe(11-20)", "family": "metals on semiconductors and insulators", "design": {"substrate": "GeTe", "film": "Ni3B", "fit": 1}, "method": "One abrupt interface between two stoichiometric slabs in vacuum, at 0 K, with the film strained to the substrate. Indices are on the axes of each space group's standard setting. Each crystal was relaxed beforehand in r²SCAN+rVV10 in VASP. The learned potential PET-MAD ranked its faces and endings, and with D3 chose the arrangement, and but for magnetic metals and some other magnets set the film's thinning and inner displacements and each slab's far face, which DFT holds as they are. r²SCAN+rVV10 in our DFT code (PAW, 480 eV, dipole correction) relaxed up to 6 Å on each side of the interface, and the same atoms of each slab alone, for up to three pairs of endings. The values are those of the pair with the highest work of separation less the cost of its two cuts, which is the potential's less what the bare slabs gain in DFT. Band edges are those of the unstrained bulk crystals in HSE06, plus any spin–orbit shift, lined up by the atoms' potentials in each slab's middle, and followed to the interface along any field there. The spin–orbit shifts of GeTe are HSE06's own, on that build. They're how far the whole zone's edges move, against the mean potential, when the coupling is turned on.", "check_against_measurements": {"summary": "The barriers were compared with published measurements on 249 pairs, whatever face was measured and with a pair's two barriers related by its measured gap, and were 0.45 eV off for electrons and 0.53 for holes (root mean square), with the largest misses on wide gaps. Their differences between two substrates under one metal beat predicting none, though for electrons only narrowly without the gaps of over 5 eV, but those between two metals on one substrate didn't: they were 0.44 eV off against 0.38, though 70% of those measured at 0.2 eV or more had the right sign. The works were compared with those of 62 pairs, mostly from liquid drops on ceramics or glass and then raised by 28% (the median by which the solid metals' calculated surface energies exceed their liquids' measured surface tensions), and were 0.76 J/m² too high on average, most of all on nitrides, SiC and diamond, and their differences were worse than predicting none (1.04 against 0.54 J/m²). The dipole is unchecked. Where two metals' barriers were calculated to differ by 0.65 eV or more, the measured difference was typically a third of that, so a ranking of metals is the calculation's, and may not hold in real contacts. The 25 electron barriers that were calculated at 0.6 eV or less, with 1.5 eV or more for holes, were 0.5 eV too low on average. About a fifth of the library was added after this comparison: most of its magnets, ordered alloys and semimetals, every crystal of over 24 atoms, and those with Pr, Nd or a noble gas. Eleven electron barriers with those metals, seven of them Cr's, were then 0.77 eV off, or 0.43 without Cr on BN, which was 2.2 eV too low. Three more were stopped unfinished.", "properties": {"electron barrier": {"bar": "missed, with an error in a change of substrate of 0.63 eV, against a bar of 0.40 and 1.31 for predicting no change", "least_change_taken_as_resolved": "0.65 eV"}, "hole barrier": {"bar": "missed, with an error in a change of substrate of 0.80 eV, against a bar of 0.40 and 1.71 for predicting no change", "least_change_taken_as_resolved": "0.8 eV"}}, "failed": {"a barrier's change between two metals on one substrate": "an error of 0.44 eV, against a bar of 0.40 and 0.38 for predicting no change", "work of separation": "an error in a change of 1.04 J/m², against a bar of 0.45 and 0.54 for predicting no change"}}, "known_limit": "Against measurements of liquid metals on crystals with a gap, this method's works of separation did worse than predicting no change. They are those of ideal, clean faces, and can be many times the measured ones, above all on diamond, SiC and nitrides. Our DFT code often warns that a k-mesh, which is shifted off Γ, lacks the crystal's symmetry. For 107 bulk crystals with that warning, the HSE06 gaps were within 0.1 eV of VASP's. Its effect on the slabs is untested.", "warnings": ["Nothing tests how far the two crystals would react in time, or whether this interface could be grown. Other faces, endings or oxygen contents can give very different values."], "caution": "Some of these results are doubtful; see the notes after them.", "substrate": {"formula": "GeTe", "space_group": "R3m", "lattice_lengths_A": [4.177, 4.177, 10.751], "face": "(11-20)", "cells_in_the_ending": 1, "outer_planes_before_relaxing": "GeTe, GeTe at 2.1 Å", "on_the_relaxed_bare_face": "each element's outermost atom lies at a depth of 0.0 Å for Te and 0.2 Å for Ge", "hse06_gap_eV": 0.6, "r2scan_rvv10_gap_without_spin_orbit_coupling_eV": 0.55, "spin_orbit_coupling_included": true, "bare_ionisation_energy_eV": 4.65, "bare_electron_affinity_eV": 4.05}, "film": {"formula": "Ni3B", "space_group": "Pnma", "lattice_lengths_A": [5.139, 6.54, 4.328], "face": "(011)", "cells_in_the_ending": 1, "outer_planes_before_relaxing": "Ni₂, Ni₂ at 0.3 Å, B₂ at 0.7 Å, Ni₂ at 1.0 Å", "on_the_relaxed_bare_face": "each element's outermost atom lies at a depth of 0.0 Å for Ni and 0.5 Å for B", "note": "The lattice lengths are the unstrained crystal's, and the bare levels the strained film's.", "bare_work_function_eV": 4.93}, "fit": "2 cells of Ni₃B(011) on 3 of GeTe(11-20), with [01-1] along [1-102], in 77.8 Å² and 194 atoms; the film is strained by +0.7% and −4.1% in the plane and +2.1% along its normal", "values": {"electron_barrier_eV": 0.71, "hole_barrier_eV": -0.11, "work_of_separation_J_per_m2": 2.44, "shortest_distance_across_A": 2.28, "interface_dipole_eV": 0.17}, "standard_errors": {"work_of_separation_J_per_m2": 0.08, "electron_barrier_eV": 0.22, "hole_barrier_eV": 0.22, "interface_dipole_eV": 0.22, "shortest_distance_across_A": 0.01}, "definitions": {"electron_barrier_eV": "The substrate's conduction edge less the Fermi level.", "hole_barrier_eV": "The Fermi level less the substrate's valence edge.", "work_of_separation_J_per_m2": "The energy to part the interface into two relaxed slabs, with the film still strained.", "shortest_distance_across_A": "The shortest distance between an atom of the substrate and one of the film.", "interface_dipole_eV": "How far joining raises the film's levels against the substrate's, from where a common vacuum level puts them.", "standard_errors": "Rough allowances for tied endings, a field in a slab, charge in r²SCAN's bands or a semimetal's gap on the k-mesh. They aren't statistical, and leave out the method's own error."}, "search": ["the learned potential PET-MAD, with D3's dispersion, relaxed 48 placings of 3 pairs of endings, and has a work of separation of 2.56 J/m² for this one", "GeTe ends, before relaxing and in one cell of its face, in GeTe, GeTe at 2.1 Å", "Ni₃B ends, before relaxing and in one cell of its face, in Ni₂, Ni₂ at 0.3 Å, B₂ at 0.7 Å, Ni₂ at 1.0 Å"], "other_endings": ["in the same DFT with Ni₃B ending in Ni, Ni at 0.9 Å, Ni₂ at 1.2 Å, B₂ at 1.6 Å (the cut goes through a plane of Ni₂, and leaves it partly filled, with Ni), which ranks 0.09 J/m² behind: electron barrier 0.52 eV, hole barrier 0.08 eV, dipole −0.02 eV and work of separation 2.59 J/m², with a bare work function of 4.55 eV for Ni₃B and Ni–Ge nearest across (its joined cell's furthest atom, of Ge, moved 1.66 Å; less sure, for a rearranged joined cell and the start of a reaction or of mixing)", "in the same DFT with Ni₃B ending in Ni₂, B₂ at 0.3 Å, Ni₂ at 0.7 Å, Ni₂ at 1.4 Å, which ranks 0.30 J/m² behind: electron barrier 0.54 eV, hole barrier 0.06 eV, dipole −0.02 eV and work of separation 2.39 J/m², with a bare work function of 4.57 eV for Ni₃B and B–Ge nearest across (its joined cell's furthest atom, of Ge, moved 2.16 Å; less sure, for a rearranged joined cell and the start of a reaction or of mixing)", "another pair of endings ties with the first, in this ranking or in the potential's alone, so its values could have come first"], "bonding": "shortest distance across 2.28 Å (B–Ge, the film's atom first); contacts within 1.17 times their covalent radii and 0.7 Å of both atoms' shortest: B–Ge 2.6 per nm² at 2.28–2.31 Å, Ni–Ge 19.3 per nm² at 2.32–2.75 Å, Ni–Te 11.6 per nm² at 2.40–2.76 Å", "structure": {"cell_A": [[4.6, 6.002, 0.0], [-8.358, 6.002, 0.0], [0.0, 0.0, 50.4]], "symbols": "Ge Te Ge Te Ge Te Ge Te Ge Te Ge Te Ge Te Ge Te Ge Te Ge Te Ge Te Ge Te Ge Te Ge Te Ge Te Ge Te Ge Te Ge Te Ge Te Ge Te Ge Te Ge Te Ge Te Ge Te Ge Te Ge Te Ge Te Ge Te Ge Te Ge Te Ge Te Ge Te Ge Te Ni Ni Ni Ni B B Ni Ni Ni Ni B B Ni Ni Ni Ni Ni Ni Ni Ni B B Ni Ni Ni Ni B B Ni Ni Ni Ni Ni Ni Ni Ni B B Ni Ni Ni Ni B B Ni Ni Ni Ni Ni Ni Ni Ni B B Ni Ni Ni Ni B B Ni Ni Ni Ni Ni Ni Ni Ni B B Ni Ni Ni Ni B B Ni Ni Ni Ni Ni Ni Ni Ni B B Ni Ni Ni Ni B B Ni Ni Ni Ni Ni Ni Ni Ni B B Ni Ni Ni Ni B B Ni Ni Ni Ni Ni Ni Ni Ni B B Ni Ni Ni Ni B B Ni Ni Ni Ni", "substrate_atoms": 66, "positions_from_the_learned_potential_A": [[-4.34, 6.07, 7.36], [0.07, 8.76, 7.09], [-1.96, 8.94, 8.97], [-6.56, 5.78, 9.16], [-4.13, 6.08, 11.44], [0.1, 8.8, 11.36], [-1.76, 8.99, 13.42], [-6.51, 5.79, 13.42], [-4.06, 5.99, 15.51], [0.11, 8.8, 15.51], [-1.76, 8.99, 17.6], [-6.51, 5.79, 17.6], [-4.06, 5.99, 19.69], [0.11, 8.8, 19.69], [-1.76, 8.99, 21.77], [-6.51, 5.79, 21.77], [-4.12, 6.0, 24.01], [0.17, 8.81, 23.87], [-1.66, 9.13, 26.07], [-6.43, 5.86, 26.02], [-2.21, 6.56, 28.93], [-4.18, 3.12, 27.99], [4.3, 6.07, 7.36], [-4.25, 8.76, 7.09], [2.08, 2.94, 8.97], [2.08, 5.78, 9.16], [-0.09, 0.08, 11.44], [-4.22, 8.8, 11.36], [2.28, 2.99, 13.42], [2.13, 5.79, 13.42], [4.58, 5.99, 15.51], [-4.21, 8.8, 15.51], [2.28, 2.99, 17.6], [2.13, 5.79, 17.6], [4.58, 5.99, 19.69], [-4.21, 8.8, 19.69], [2.28, 2.99, 21.77], [2.13, 5.79, 21.77], [-3.76, 11.98, 23.98], [-4.25, 8.82, 23.92], [2.13, 3.04, 25.97], [2.1, 5.83, 25.88], [-7.14, 5.66, 28.98], [-4.23, 8.98, 27.82], [-0.02, 6.07, 7.36], [-0.21, 2.76, 7.09], [-2.24, 2.94, 8.97], [-2.24, 5.78, 9.16], [0.19, 6.08, 11.44], [-0.18, 2.79, 11.36], [-2.04, 2.99, 13.42], [-2.19, 5.79, 13.42], [0.26, 5.99, 15.51], [-0.17, 2.79, 15.51], [-2.04, 2.99, 17.6], [-2.19, 5.79, 17.6], [0.26, 5.99, 19.69], [-0.17, 2.79, 19.69], [-2.04, 2.99, 21.77], [-2.19, 5.79, 21.77], [0.08, 5.98, 23.96], [-0.14, 2.81, 23.81], [-2.12, 3.07, 25.81], [-2.12, 5.82, 25.91], [1.39, 6.01, 28.53], [-0.38, 2.75, 28.14], [0.8, 7.31, 43.31], [-3.5, 5.76, 43.27], [-4.06, 8.05, 43.14], [-5.57, 4.5, 43.15], [-0.56, 8.63, 42.82], [-1.82, 4.85, 42.87], [-1.48, 6.82, 42.58], [-3.32, 3.48, 42.59], [-2.23, 8.92, 41.78], [-5.22, 6.42, 41.77], [-3.26, 7.11, 41.56], [-6.69, 4.93, 41.54], [0.13, 7.86, 41.08], [-2.74, 5.25, 41.06], [-4.47, 8.51, 40.73], [-4.96, 4.2, 40.72], [-2.52, 3.1, 39.86], [-2.07, 7.43, 39.88], [-2.53, 9.78, 39.51], [-4.25, 6.37, 39.53], [-3.73, 4.5, 39.15], [-0.34, 6.7, 39.16], [-0.14, 8.64, 38.82], [-1.87, 5.23, 38.82], [-5.46, 4.79, 38.13], [-3.71, 8.2, 38.12], [-1.85, 8.93, 37.8], [-5.26, 6.73, 37.78], [-3.06, 3.65, 37.43], [-1.35, 7.07, 37.43], [-3.08, 10.32, 37.07], [-3.55, 5.99, 37.06], [-1.1, 4.93, 36.19], [-0.64, 9.26, 36.21], [-5.73, 5.6, 35.84], [-2.84, 8.19, 35.84], [-2.34, 6.32, 35.47], [1.07, 8.52, 35.48], [-3.33, 4.46, 35.14], [-0.47, 7.06, 35.15], [-4.06, 6.62, 34.45], [-2.31, 10.01, 34.46], [-5.04, 4.76, 34.09], [-3.83, 8.57, 34.07], [-1.66, 5.48, 33.77], [0.1, 8.87, 33.76], [-6.31, 6.14, 33.41], [-2.11, 7.79, 33.34], [0.33, 6.77, 32.48], [-3.79, 5.11, 32.47], [-4.37, 7.46, 32.22], [-1.36, 9.94, 32.27], [-0.91, 8.11, 31.7], [-2.14, 4.28, 31.75], [-1.77, 6.2, 31.36], [-3.63, 2.86, 31.46], [-2.66, 8.31, 30.71], [-5.59, 5.83, 30.83], [-3.68, 6.45, 30.72], [-2.55, 10.31, 30.8], [-0.15, 7.36, 29.83], [-3.19, 4.71, 29.95], [-4.86, 7.83, 29.83], [-0.87, 9.68, 29.94], [-3.38, 10.31, 43.31], [0.68, 2.76, 43.27], [0.12, 5.05, 43.14], [-1.39, 1.5, 43.15], [3.62, 5.63, 42.82], [-6.0, 7.85, 42.87], [2.7, 3.82, 42.58], [-7.5, 6.48, 42.59], [1.95, 5.92, 41.78], [-1.04, 3.42, 41.77], [0.91, 4.1, 41.56], [-2.51, 1.93, 41.54], [-4.05, 10.86, 41.08], [1.44, 2.25, 41.06], [-0.29, 5.51, 40.73], [-0.78, 1.2, 40.72], [-6.7, 6.1, 39.86], [2.11, 4.43, 39.88], [1.64, 6.78, 39.51], [-0.07, 3.37, 39.53], [0.44, 1.5, 39.15], [-4.52, 9.7, 39.16], [4.04, 5.64, 38.82], [-6.05, 8.23, 38.82], [-1.28, 1.79, 38.13], [0.46, 5.2, 38.12], [2.33, 5.93, 37.8], [-1.08, 3.73, 37.78], [-7.24, 6.65, 37.43], [2.83, 4.07, 37.43], [1.1, 7.32, 37.07], [0.63, 2.99, 37.06], [-5.28, 7.94, 36.19], [3.54, 6.26, 36.21], [-1.55, 2.6, 35.84], [1.34, 5.18, 35.84], [1.84, 3.32, 35.47], [-3.11, 11.52, 35.48], [0.85, 1.46, 35.14], [-4.65, 10.06, 35.15], [0.12, 3.63, 34.46], [1.87, 7.03, 34.43], [-0.86, 1.78, 34.11], [0.33, 5.58, 34.08], [-5.84, 8.48, 33.78], [4.21, 5.9, 33.77], [-2.1, 3.16, 33.39], [2.04, 4.81, 33.38], [-3.81, 9.79, 32.47], [0.35, 2.16, 32.51], [-0.2, 4.47, 32.16], [2.8, 7.03, 32.15], [3.25, 5.13, 31.8], [-6.33, 7.37, 31.85], [2.35, 3.29, 31.45], [-7.94, 5.97, 31.47], [1.57, 5.44, 30.76], [-1.31, 2.87, 30.62], [0.61, 3.61, 30.66], [1.82, 7.44, 30.5], [-4.32, 10.31, 29.96], [1.06, 1.78, 30.03], [-0.49, 4.89, 29.48], [3.42, 6.67, 29.54]], "relaxed_positions_A": [[-4.34, 6.07, 7.36], [0.07, 8.76, 7.09], [-1.96, 8.94, 8.97], [-6.56, 5.78, 9.16], [-4.13, 6.08, 11.44], [0.1, 8.8, 11.36], [-1.76, 8.99, 13.42], [-6.51, 5.79, 13.42], [-4.06, 5.99, 15.51], [0.11, 8.8, 15.51], [-1.76, 8.99, 17.6], [-6.51, 5.79, 17.6], [-4.06, 5.99, 19.69], [0.11, 8.8, 19.69], [-1.76, 8.99, 21.77], [-6.51, 5.79, 21.77], [-4.09, 6.0, 23.97], [0.17, 8.81, 23.84], [-1.67, 9.09, 25.99], [-6.43, 5.84, 26.01], [-2.25, 6.59, 28.91], [-4.22, 3.1, 27.96], [4.3, 6.07, 7.36], [-4.25, 8.76, 7.09], [2.08, 2.94, 8.97], [2.08, 5.78, 9.16], [-0.09, 0.08, 11.44], [-4.22, 8.8, 11.36], [2.28, 2.99, 13.42], [2.13, 5.79, 13.42], [4.58, 5.99, 15.51], [-4.21, 8.8, 15.51], [2.28, 2.99, 17.6], [2.13, 5.79, 17.6], [4.58, 5.99, 19.69], [-4.21, 8.8, 19.69], [2.28, 2.99, 21.77], [2.13, 5.79, 21.77], [-3.74, 11.98, 23.93], [-4.23, 8.81, 23.91], [2.17, 2.99, 25.95], [2.11, 5.8, 25.91], [-7.13, 5.65, 28.95], [-4.16, 8.9, 27.83], [-0.02, 6.07, 7.36], [-0.21, 2.76, 7.09], [-2.24, 2.94, 8.97], [-2.24, 5.78, 9.16], [0.19, 6.08, 11.44], [-0.18, 2.79, 11.36], [-2.04, 2.99, 13.42], [-2.19, 5.79, 13.42], [0.26, 5.99, 15.51], [-0.17, 2.79, 15.51], [-2.04, 2.99, 17.6], [-2.19, 5.79, 17.6], [0.26, 5.99, 19.69], [-0.17, 2.79, 19.69], [-2.04, 2.99, 21.77], [-2.19, 5.79, 21.77], [0.1, 5.99, 23.94], [-0.11, 2.79, 23.81], [-2.1, 3.06, 25.79], [-2.11, 5.82, 25.9], [1.34, 6.01, 28.51], [-0.37, 2.75, 28.12], [0.79, 7.32, 43.31], [-3.51, 5.77, 43.27], [-4.06, 8.06, 43.14], [-5.57, 4.51, 43.15], [-0.57, 8.64, 42.82], [-1.82, 4.86, 42.87], [-1.49, 6.83, 42.58], [-3.33, 3.49, 42.6], [-2.23, 8.93, 41.78], [-5.23, 6.43, 41.77], [-3.27, 7.11, 41.56], [-6.7, 4.94, 41.54], [0.12, 7.87, 41.08], [-2.74, 5.26, 41.07], [-4.48, 8.52, 40.73], [-4.96, 4.21, 40.72], [-2.52, 3.1, 39.87], [-2.07, 7.44, 39.89], [-2.54, 9.79, 39.52], [-4.26, 6.38, 39.53], [-3.74, 4.51, 39.16], [-0.34, 6.71, 39.16], [-0.14, 8.65, 38.82], [-1.88, 5.24, 38.83], [-5.46, 4.8, 38.13], [-3.72, 8.21, 38.13], [-1.86, 8.94, 37.8], [-5.26, 6.74, 37.79], [-3.06, 3.66, 37.44], [-1.35, 7.08, 37.43], [-3.09, 10.33, 37.08], [-3.55, 6.0, 37.07], [-1.11, 4.94, 36.2], [-0.64, 9.27, 36.21], [-5.74, 5.61, 35.84], [-2.84, 8.19, 35.85], [-2.34, 6.33, 35.48], [1.07, 8.53, 35.49], [-3.33, 4.47, 35.14], [-0.48, 7.06, 35.15], [-4.06, 6.63, 34.46], [-2.31, 10.02, 34.46], [-5.04, 4.77, 34.1], [-3.84, 8.57, 34.08], [-1.66, 5.48, 33.77], [0.09, 8.87, 33.77], [-6.33, 6.16, 33.41], [-2.11, 7.79, 33.35], [0.34, 6.76, 32.46], [-3.81, 5.12, 32.47], [-4.38, 7.46, 32.23], [-1.36, 9.95, 32.26], [-0.91, 8.11, 31.7], [-2.15, 4.28, 31.73], [-1.79, 6.21, 31.38], [-3.64, 2.86, 31.46], [-2.67, 8.31, 30.71], [-5.6, 5.83, 30.8], [-3.69, 6.47, 30.71], [-2.55, 10.3, 30.79], [-0.14, 7.34, 29.83], [-3.21, 4.71, 29.95], [-4.91, 7.86, 29.87], [-0.88, 9.68, 29.92], [-3.39, 10.32, 43.31], [0.67, 2.77, 43.27], [0.12, 5.06, 43.14], [-1.39, 1.51, 43.15], [3.61, 5.64, 42.82], [-6.0, 7.86, 42.87], [2.69, 3.83, 42.58], [-7.5, 6.49, 42.6], [1.95, 5.93, 41.78], [-1.05, 3.43, 41.77], [0.91, 4.11, 41.56], [-2.52, 1.94, 41.54], [-4.05, 10.87, 41.08], [1.44, 2.26, 41.07], [-0.3, 5.52, 40.73], [-0.78, 1.21, 40.72], [-6.7, 6.1, 39.87], [2.11, 4.44, 39.89], [1.64, 6.79, 39.52], [-0.08, 3.38, 39.53], [0.44, 1.51, 39.16], [-4.52, 9.71, 39.16], [4.04, 5.65, 38.82], [-6.06, 8.24, 38.83], [-1.29, 1.8, 38.13], [0.46, 5.21, 38.13], [2.32, 5.94, 37.8], [-1.08, 3.74, 37.79], [-7.24, 6.66, 37.44], [2.82, 4.08, 37.43], [1.09, 7.33, 37.08], [0.63, 3.0, 37.07], [-5.29, 7.94, 36.2], [3.54, 6.27, 36.21], [-1.56, 2.61, 35.84], [1.34, 5.19, 35.85], [1.84, 3.33, 35.48], [-3.11, 11.53, 35.49], [0.85, 1.47, 35.14], [-4.66, 10.07, 35.15], [0.13, 3.64, 34.44], [1.87, 7.04, 34.42], [-0.86, 1.79, 34.1], [0.33, 5.59, 34.09], [-5.85, 8.49, 33.78], [4.2, 5.91, 33.77], [-2.11, 3.18, 33.39], [2.05, 4.82, 33.38], [-3.82, 9.78, 32.47], [0.33, 2.16, 32.49], [-0.2, 4.48, 32.15], [2.81, 7.03, 32.14], [3.24, 5.12, 31.76], [-6.34, 7.37, 31.82], [2.32, 3.3, 31.45], [-7.94, 5.95, 31.48], [1.55, 5.45, 30.75], [-1.31, 2.88, 30.6], [0.6, 3.62, 30.62], [1.83, 7.44, 30.48], [-4.32, 10.29, 29.94], [1.0, 1.77, 30.04], [-0.53, 4.9, 29.48], [3.39, 6.65, 29.54]], "largest_force_eV_per_A": 0.053}, "notes_on_the_results": {"warnings": ["The Fermi level has reached r²SCAN's own valence band, whose carriers hold it back, so the barriers are less sure. The edges are read just behind the relaxed atoms.", "A negative barrier's size isn't reliable, since the edges were corrected after the charge had settled, and the k-mesh misses the band's extremum. It means that there is little or no barrier, and that the other is about the gap.", "The joined cell has rearranged, moving an atom of Ge in GeTe by 2.1 Å, and another search could end elsewhere.", "The crystals have begun to react or mix, and the values include that. These atoms have lost at least half of their shortest bonds to their own crystal, and are bonded to the other: 1 Ge of GeTe (from Te to B) and 1 Ge of GeTe (from Te to Ni).", "The comparison with measurements had no search of the whole zone, and took every spin–orbit shift from r²SCAN, so it doesn't test how the edges of GeTe are found here."]}, "run_times": ["structure search with the learned potential PET-MAD and D3 (194 atoms): 796 s on 16 vCPUs (AMD EPYC).", "r²SCAN+rVV10 potentials and edges of a bulk crystal in our DFT code (2 atoms): 11 s on 16 vCPUs (AMD EPYC).", "HSE06 band edges of a bulk crystal in our DFT code (2 atoms): 11 s on 16 vCPUs (AMD EPYC).", "r²SCAN+rVV10 relaxation of a slab in our DFT code, 7 runs (66 to 194 atoms): 49 to 721 s each on 16 vCPUs (AMD EPYC, Intel Xeon).", "r²SCAN+rVV10 single point of a slab in our DFT code, 3 runs (194 atoms): 338 to 646 s each on 60 vCPUs (AMD EPYC, Intel Xeon).", "r²SCAN+rVV10 single point of a slab in our DFT code, 4 runs (66 to 128 atoms): 121 to 487 s each on 16 vCPUs (AMD EPYC, Intel Xeon).", "HSE06 band edges of GeTe, at listed points and over the zone, in our DFT code (2 atoms): 11 s on 16 vCPUs (AMD EPYC).", "HSE06 band edges of GeTe over the zone, without and with spin–orbit coupling, each started from r²SCAN, in our DFT code (2 atoms): 110 s on 16 vCPUs (Intel Xeon)."]}